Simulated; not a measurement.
{"title": "Diffusion of Ga through MoSi₂, as an interstitial", "series": ["Ga in silicides, between the sites", "Guests in MoSi₂, between the sites"], "method": "Plane-wave PAW DFT in our DFT code, in a neutral periodic cell of the ideal crystal, of fixed size, at 0 K, with no zero-point energy or spin–orbit coupling. The learned potential PET-OMat-S 1.0 proposed starting structures, and gives none of the values. r²SCAN relaxed them with quicker settings: a 2×2×2 k-mesh, a smearing of 0.2 eV, coarser grids, larger cores for a host's late metals, and plane waves that fade out around 390 eV. r²SCAN's energies are single points at those structures, on a 5×5×5 mesh (interpolated from a coarser one) with that cutoff at 450 eV and a search for lower electronic and magnetic states, and are extrapolated from a smearing of 0.1 eV to none. PBEsol, RPBE and optB86b-vdW gave single points on the coarse mesh, with spin only where r²SCAN has moments and with those structures stretched to each one's own lattice, and take r²SCAN's correction for the mesh.", "search": "Since a low form had been set aside, a wider search let a displaced atom go about 6.2 Å from the guest, in place of 4.7. That one is kept, and with the quicker settings its highest saddle lay 1.95 eV lower in r²SCAN. In it the potential found 8 forms and tried 67 paths between them. Over all the searches, r²SCAN made 25 relaxations, screened the saddles that could matter by single points, and made 16 climbing-image elastic bands, from bent starts. No saddle's vibrations were calculated. The search lets the guest push out a host atom that stays near, but adds no other defect to the ideal crystal. This is diffusion through the perfect lattice, while in a real film grain boundaries are often much faster.", "definitions": "The migration barrier is the highest saddle of the lowest path found on which the guest can travel without end, over the defect's lowest form. The highest saddle over the guest's own element is the solution energy plus the barrier. The guest comes from orthorhombic (α) Ga. A relaxation volume is by how much the defect would swell the crystal at a fixed shape (which the bulk modulus also assumes), and directions are on the conventional cell's three axes.", "known_errors": "Interstitials' barriers in compounds haven't been checked against measurements. In tests, a final mesh 1.6 times as dense moved 9 barriers by 0.01 eV on average (0.4% of their size, and 0.03 eV at most), and 21 vacancies' formation energies by 0.03 eV on average (1.4% of their size, and 0.13 eV at most). Cells of twice the size moved 14 barriers by 0.09 eV on average (3.0% of their size, and 0.39 eV at most), and 12 vacancies' formation energies by 0.07 eV on average (2.3% of their size, and 0.29 eV at most). VASP in our DFT code's place moved 7 barriers by 0.01 eV on average (0.3% of their size, and 0.02 eV at most), and 4 vacancies' formation energies by 0.01 eV on average (0.3% of their size, and 0.02 eV at most). The search can miss a lower path or form. Of 53 routes that a test searched again, twice as hard and with other potentials, 4 ended with a saddle or a resting form over 0.1 eV lower, and 2 with one that much higher, by up to 23% of the barrier. ", "host": {"name": "MoSi₂", "structure": "tetragonal MoSi₂ type", "space_group": "I4/mmm (139)", "r²SCAN lattice constants, Å": [3.202, 3.202, 7.819], "r²SCAN bulk modulus, GPa": 219, "supercell": "192 sites, at least 15.01 Å from their images", "formation energy, eV per atom": {"r²SCAN": -0.47, "PBEsol": -0.6, "RPBE": -0.46, "optB86b-vdW": -0.46}, "r²SCAN mean Bader charges, e": {"Mo": 0.15, "Si": -0.08}, "r²SCAN chemical potentials, in eV from the pure elements'": {"Mo-rich": {"Mo": 0.0, "Si": -0.71}, "Si-rich": {"Mo": -1.41, "Si": 0.0}}}, "values": {"migration barrier, eV": {"r²SCAN": 0.46, "PBEsol": 0.43, "RPBE": 0.49, "optB86b-vdW": 0.44}, "solution energy, eV": {"r²SCAN": 5.46, "PBEsol": 5.45, "RPBE": 5.33, "optB86b-vdW": 5.26}, "highest saddle over the guest's own element, eV": {"r²SCAN": 5.92, "PBEsol": 5.89, "RPBE": 5.83, "optB86b-vdW": 5.7}, "directions": "That barrier is for travel within the (0 0 1) plane or any equivalent.", "migration barrier in all three dimensions, eV": {"r²SCAN": 2.83, "PBEsol": 2.87, "RPBE": 2.69, "optB86b-vdW": 2.66}, "agreement": "r²SCAN, PBEsol, RPBE and optB86b-vdW put the migration barrier from 0.43 to 0.49 eV, a spread of 13% of r²SCAN's value."}, "rates": {"about": "Each is log₁₀ of a rate in s⁻¹, as ν exp(−E/kT) with that functional's energy. ν is 3.4 THz, the frequency in a sine-shaped well of the limiting hop's r²SCAN height, length and mass. That leaves out the entropy and the number of equivalent hops, which can add two or more decades, and an error of 0.1 eV is 0.75 decades at 400 °C.", "one interstitial's passages over the highest saddle": {"100 °C": {"r²SCAN": 6.3, "PBEsol": 6.7, "RPBE": 5.9, "optB86b-vdW": 6.6}, "400 °C": {"r²SCAN": 9.1, "PBEsol": 9.3, "RPBE": 8.8, "optB86b-vdW": 9.2}, "800 °C": {"r²SCAN": 10.4, "PBEsol": 10.5, "RPBE": 10.2, "optB86b-vdW": 10.5}}}, "the lowest form, in r²SCAN": {"form": "The guest is on a site of Si, 0.08 Å from its centre. An atom of Si (3.7 Å from the guest) lies off the sites, 2.19 Å from an atom of Si.", "guest's nearest atoms' distances, Å": {"Si": [2.48, 2.56, 2.6, 2.64, 2.69, 3.15, 3.15], "Mo": [2.59, 2.65, 2.66, 2.69, 2.7]}, "guest's moment, μB": 0.0, "relaxation volume, Å³": 21.1, "atoms around the guest (x y z from it, Å)": "Si -1.67 -1.18 1.41; Si -0.06 -0.04 -2.56; Mo 1.57 1.59 -1.31; Si 1.56 1.59 1.35; Si 1.59 -1.59 1.38; Mo 1.60 -1.64 -1.33; Mo -1.70 1.58 -1.30; Si -1.67 1.62 1.35; Mo -0.04 -0.01 2.69; Mo -1.70 -1.67 -1.27; Si 3.15 -0.03 0.00; Si -0.06 3.15 0.00; Si 0.40 -3.23 -0.05; Si -3.32 0.01 -0.03"}, "the highest saddle, in r²SCAN": {"on a hop in which": "an atom of Si moves 1.34 Å and the guest moves 1.32 Å", "guest's nearest atoms' distances, Å": {"Si": [2.24, 2.24, 2.3, 2.34], "Mo": [2.47, 2.47, 2.56]}, "guest's moment, μB": 0.0, "relaxation volume, Å³": 22.3, "atoms around the guest (x y z from it, Å)": "Si -1.94 -0.47 1.01; Si 1.94 -0.47 1.01; Si 0.00 2.30 -0.04; Si 0.00 -2.29 -0.45; Mo 1.68 -0.46 -1.75; Mo -1.68 -0.46 -1.75; Mo 0.00 1.22 2.24; Mo 0.00 -2.00 2.18; Si 0.00 1.17 -2.91; Si -3.24 1.18 -0.44; Si 3.24 1.18 -0.44"}, "path": {"about": "Energies here are r²SCAN's with the quicker settings, over form A, which is the lowest with the final ones. These hops can be repeated without end, and each round advances the guest by 3.2 Å along [1 0 0] on average.", "forms": {"A": {"energy, eV": 0.0, "form": "The guest is on a site of Si, 0.08 Å from its centre. An atom of Si (3.7 Å from the guest) lies off the sites, 2.19 Å from an atom of Si."}, "B": {"energy, eV": 0.04, "form": "The guest is on a site of Si, 0.47 Å from its centre. An atom of Si (2.2 Å from the guest) lies off the sites, 2.18 Å from an atom of Si."}, "C": {"energy, eV": 0.17, "form": "The guest lies off the sites, 1.73 Å from the nearest."}}, "hops": [{"from": "B", "to": "C", "in which": "an atom of Si moves 1.34 Å and the guest moves 1.32 Å", "top, eV": 0.46}, {"from": "C", "to": "B", "in which": "an atom of Si moves 1.34 Å and the guest moves 1.32 Å", "top, eV": 0.46}, {"from": "B", "to": "A", "in which": "an atom of Si moves 1.34 Å and an atom of Si moves 1.33 Å", "top, eV": 0.38}, {"from": "A", "to": "A", "in which": "an atom of Si moves 1.34 Å and an atom of Si moves 1.34 Å", "top, eV": 0.37}, {"from": "A", "to": "B", "in which": "an atom of Si moves 1.34 Å and an atom of Si moves 1.33 Å", "top, eV": 0.38}]}, "run_times": ["r²SCAN relaxation of the perfect supercell, in our DFT code (192 atoms): 129 s on 16 vCPUs (AMD EPYC).", "r²SCAN single points at the full cutoff, on the fine mesh with a search for lower electronic states, and on the coarse mesh, in our DFT code, 7 runs (192 to 193 atoms): 718 to 3,447 s each on 32 vCPUs (AMD EPYC, Intel Xeon).", "single points in PBEsol, RPBE, optB86b-vdW, in our DFT code, 2 runs (192 to 193 atoms): 216 to 1,814 s each on 8 vCPUs (AMD EPYC).", "relaxations of a reference crystal or molecule in each functional, in our DFT code, 8 runs (1 to 8 atoms): 5 to 183 s each on 8 vCPUs (AMD EPYC).", "a search for forms and paths with the learned potential PET-OMat-S 1.0, which only proposes structures, 2 runs (193 atoms): 957 to 2,661 s each on 8 vCPUs (AMD EPYC, Intel Xeon).", "a stretch of the search for the lowest path, which is many r²SCAN relaxations and elastic bands, in our DFT code, 7 runs (193 atoms): 3 to 3,639 s each on 16 vCPUs (AMD EPYC, Intel Xeon)."]}